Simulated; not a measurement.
{"material": "I-42d AgGaSe₂(101) on Fm-3m GeTe(110)", "family": "junctions of semiconductors and insulators", "design": {"substrate": "GeTe Fm-3m", "film": "AgGaSe2", "fit": 1}, "method": "One abrupt interface between two stoichiometric slabs in vacuum, at 0 K, with the film strained to the substrate. Indices are on the axes of each space group's standard setting. Each crystal was relaxed beforehand in r²SCAN+rVV10 in VASP. The learned potential PET-MAD ranked its faces and endings, and with D3 chose the arrangement, and but for magnetic metals and some other magnets set the film's thinning and inner displacements and each slab's far face, which DFT holds as they are. r²SCAN+rVV10 in our DFT code (PAW, 480 eV, dipole correction) relaxed up to 6 Å on each side of the interface, and the same atoms of each slab alone, for up to three pairs of endings. The values are those of the pair with the highest work of separation less the cost of its two cuts, which is the potential's less what the bare slabs gain in DFT. Band edges are those of the unstrained bulk crystals in HSE06, plus any spin–orbit shift from r²SCAN in VASP, lined up by the atoms' potentials in each slab's middle, and followed to the interface along any field there.", "check_against_measurements": {"summary": "The valence offsets were compared with published measurements on 103 pairs, whatever face was measured, and the conduction offsets on 40, many of them derived from measured gaps. They were 0.91 and 0.93 eV off (root mean square). Half of the valence offsets were within 0.38 eV, but 19 missed by over 1 eV, and the worst by 3.9 eV. Sorted afterwards, those with a face that is said to be made neutral by a partly filled plane, or with a warning of a field, did no better than predicting no change, and those with a gap of over 6 eV were about 1.2 eV off. The work and the dipole are unchecked. About a fifth of the library was added after this comparison: most of its magnets, ordered alloys and semimetals, every crystal of over 24 atoms, and those with Pr, Nd or a noble gas.", "properties": {"valence offset": {"bar": "missed, with a mean error in a change of 0.92 eV, against a bar of 0.35 and 1.76 for predicting no change", "least_change_taken_as_resolved": "0.95 eV"}, "conduction offset": {"bar": "missed, with a mean error in a change of 0.70 eV, against a bar of 0.35 and 1.42 for predicting no change", "least_change_taken_as_resolved": "0.95 eV"}}}, "known_limit": "Our DFT code often warns that a k-mesh, which is shifted off Γ, lacks the crystal's symmetry. For 107 bulk crystals with that warning, the HSE06 gaps were within 0.1 eV of VASP's. Its effect on the slabs is untested.", "warnings": ["Spin–orbit coupling may close or invert GeTe's gap, which these edges don't allow for, so they may be out by a few tenths of an eV.", "Nothing tests how far the two crystals would react in time, or whether this interface could be grown. Other faces, endings or oxygen contents can give very different values."], "caution": "Some of these results are doubtful; see the notes after them.", "substrate": {"formula": "GeTe", "space_group": "Fm-3m", "lattice_lengths_A": [5.945, 5.945, 5.945], "face": "(110)", "cells_in_the_ending": 1, "outer_planes_before_relaxing": "GeTe, GeTe at 2.1 Å", "on_the_relaxed_bare_face": "each element's outermost atom lies at a depth of 0.0 Å for Te and 0.3 Å for Ge", "hse06_gap_eV": 0.28, "r2scan_rvv10_gap_without_spin_orbit_coupling_eV": 0.12, "spin_orbit_coupling_included": true, "bare_ionisation_energy_eV": 4.57, "bare_electron_affinity_eV": 4.29}, "film": {"formula": "AgGaSe2", "space_group": "I-42d", "lattice_lengths_A": [5.982, 5.982, 10.955], "face": "(101)", "cells_in_the_ending": 1, "outer_planes_before_relaxing": "Ag, Se at 0.7 Å, Ag at 1.3 Å, Se at 2.1 Å", "on_the_relaxed_bare_face": "each element's outermost atom lies at a depth of 0.0 Å for Se, 0.5 Å for Ag and 2.2 Å for Ga", "note": "The lattice lengths are the unstrained crystal's, and the bare levels the strained film's.", "hse06_gap_eV": 1.39, "r2scan_rvv10_gap_without_spin_orbit_coupling_eV": 0.83, "spin_orbit_coupling_included": true, "bare_ionisation_energy_eV": 5.77, "bare_electron_affinity_eV": 4.38}, "fit": "2 cells of AgGaSe₂(101) on 3 of GeTe(110), with [010] along [001], in 75.0 Å² and 146 atoms; the film is strained by +1.0% and −0.6% in the plane and −0.1% along its normal", "values": {"valence_offset_eV": -1.02, "conduction_offset_eV": 0.08, "work_of_separation_J_per_m2": 0.39, "shortest_distance_across_A": 2.58, "interface_dipole_eV": 0.17, "alignment": "between types I and II, as the two conduction edges are nearly level"}, "standard_errors": {}, "definitions": {"valence_offset_eV": "The film's valence edge less the substrate's.", "conduction_offset_eV": "The film's conduction edge less the substrate's.", "work_of_separation_J_per_m2": "The energy to part the interface into two relaxed slabs, with the film still strained.", "shortest_distance_across_A": "The shortest distance between an atom of the substrate and one of the film.", "interface_dipole_eV": "How far joining raises the film's levels against the substrate's, from where a common vacuum level puts them."}, "search": ["the learned potential PET-MAD, with D3's dispersion, relaxed 32 placings of 2 pairs of endings, and has a work of separation of 0.40 J/m² for this one", "GeTe ends, before relaxing and in one cell of its face, in GeTe, GeTe at 2.1 Å", "AgGaSe₂ ends, before relaxing and in one cell of its face, in Ag, Se at 0.7 Å, Ag at 1.3 Å, Se at 2.1 Å"], "other_endings": ["in the same DFT with AgGaSe₂ ending in Se, Ga at 0.5 Å, Se at 1.2 Å, Ga at 1.8 Å, which ranks 0.08 J/m² behind: valence offset −0.82 eV, conduction offset +0.28 eV, dipole +0.61 eV and work of separation 0.32 J/m², with a bare ionisation energy of 6.00 eV for AgGaSe₂ and Se–Ge nearest across (its joined cell's furthest atom, of Se, moved 0.84 Å)"], "bonding": "shortest distance across 2.58 Å (Se–Ge, the film's atom first); contacts within 1.17 times their covalent radii and 0.7 Å of both atoms' shortest: Se–Ge 1.3 per nm² at 2.58 Å, Ag–Ge 2.7 per nm² at 2.66–2.67 Å, Ag–Te 4.0 per nm² at 2.98–3.12 Å", "structure": {"cell_A": [[0.0, 5.945, 0.0], [-12.611, 0.0, 0.0], [0.0, 0.0, 61.44]], "symbols": "Ge Te Ge Te Ge Te Ge Te Ge Te Ge Te Ge Te Ge Te Ge Te Ge Te Ge Te Ge Te Ge Te Ge Te Ge Te Ge Te Ge Te Ge Te Ge Te Ge Te Ge Te Ge Te Ge Te Ge Te Ge Te Ge Te Ge Te Ge Te Ge Te Ge Te Ge Te Ge Te Ge Te Se Ga Se Ga Se Ag Se Ag Se Ga Se Ga Se Ag Se Ag Se Ga Se Ga Se Ag Se Ag Se Ga Se Ga Se Ag Se Ag Se Ga Se Ga Se Ag Se Ag Se Ga Se Ga Se Ag Se Ag Se Ga Se Ga Se Ag Se Ag Se Ga Se Ga Se Ag Se Ag Se Ga Se Ga Se Ag Se Ag Se Ga Se Ga Se Ag Se Ag", "substrate_atoms": 66, "positions_from_the_learned_potential_A": [[-8.4, 0.17, 6.95], [-8.4, 2.89, 6.66], [-6.3, 3.04, 8.55], [-6.3, 5.88, 8.79], [-8.41, 0.19, 11.07], [-8.41, 2.92, 10.99], [-6.31, 2.97, 13.02], [-6.31, 0.0, 13.02], [-8.41, 0.0, 15.13], [-8.41, 2.97, 15.13], [-6.31, 2.97, 17.23], [-6.31, 0.0, 17.23], [-8.41, 0.0, 19.33], [-8.41, 2.97, 19.33], [-6.31, 2.97, 21.43], [-6.31, 0.0, 21.43], [-8.4, 0.18, 23.42], [-8.38, 2.91, 23.41], [-6.33, 2.89, 25.9], [-6.22, 0.08, 25.99], [-8.28, 5.76, 27.97], [-8.47, 3.03, 27.87], [-4.2, 0.17, 6.95], [-4.2, 2.89, 6.66], [-2.1, 3.04, 8.55], [-2.1, 5.88, 8.79], [-4.2, 0.19, 11.07], [-4.2, 2.92, 10.99], [-2.1, 2.97, 13.02], [-2.1, 0.0, 13.02], [-4.2, 0.0, 15.13], [-4.2, 2.97, 15.13], [-2.1, 2.97, 17.23], [-2.1, 0.0, 17.23], [-4.2, 0.0, 19.33], [-4.2, 2.97, 19.33], [-2.1, 2.97, 21.43], [-2.1, 0.0, 21.43], [-4.17, 0.16, 23.39], [-4.21, 2.91, 23.5], [-2.05, 3.01, 25.73], [-2.07, 0.05, 25.77], [-4.08, 5.75, 27.71], [-4.21, 3.09, 27.65], [-12.61, 0.17, 6.95], [-12.61, 2.89, 6.66], [-10.51, 3.04, 8.55], [-10.51, 5.88, 8.79], [-12.61, 0.19, 11.07], [-0.0, 2.92, 10.99], [-10.51, 2.97, 13.02], [-10.51, 0.0, 13.02], [0.0, 0.0, 15.13], [0.0, 2.97, 15.13], [-10.51, 2.97, 17.23], [-10.51, 0.0, 17.23], [0.0, 0.0, 19.33], [0.0, 2.97, 19.33], [-10.51, 2.97, 21.43], [-10.51, 0.0, 21.43], [-12.49, 5.78, 23.53], [-0.0, 3.01, 23.45], [-10.36, 3.08, 25.78], [-10.59, 5.91, 25.66], [-12.58, 0.3, 27.56], [-12.41, 2.97, 27.55], [-11.74, 3.47, 54.78], [-9.99, 4.52, 53.68], [-1.56, 0.54, 53.95], [-12.36, 1.9, 53.1], [-10.39, 0.55, 52.45], [-1.97, 5.02, 51.81], [-0.22, 3.18, 51.08], [-10.9, 4.85, 50.45], [-2.56, 0.42, 49.61], [-0.71, 1.89, 49.11], [-11.38, 0.6, 48.46], [-3.14, 4.87, 47.8], [-1.3, 3.39, 47.31], [-11.87, 4.85, 46.49], [-9.93, 3.2, 45.83], [-1.69, 1.89, 45.18], [-12.27, 0.42, 44.36], [-10.42, 1.89, 43.86], [-2.18, 3.57, 43.21], [-0.25, 4.87, 42.56], [-11.01, 3.39, 42.06], [-2.67, 1.88, 41.24], [-0.73, 0.23, 40.59], [-11.4, 1.89, 39.93], [-3.07, 3.39, 39.12], [-1.22, 4.87, 38.62], [-11.9, 3.57, 37.96], [-9.96, 4.87, 37.31], [-1.81, 0.42, 36.81], [-12.39, 1.88, 36.0], [-10.44, 0.23, 35.34], [-2.1, 4.71, 34.78], [-0.05, 3.41, 33.87], [-10.89, 4.95, 33.29], [-2.66, 0.59, 32.96], [-0.79, 1.94, 32.12], [-11.49, 0.5, 31.45], [-3.05, 4.82, 31.15], [-1.79, 2.79, 30.18], [-0.34, 4.95, 29.85], [-5.43, 0.5, 54.78], [-3.68, 1.55, 53.68], [-7.86, 3.51, 53.95], [-6.06, 4.87, 53.1], [-4.09, 3.52, 52.45], [-8.27, 2.05, 51.81], [-6.53, 0.21, 51.08], [-4.59, 1.88, 50.45], [-8.86, 3.39, 49.61], [-7.01, 4.87, 49.11], [-5.08, 3.57, 48.46], [-9.45, 1.9, 47.8], [-7.6, 0.42, 47.31], [-5.57, 1.88, 46.49], [-3.63, 0.23, 45.83], [-7.99, 4.86, 45.18], [-5.96, 3.39, 44.36], [-4.12, 4.87, 43.86], [-8.49, 0.6, 43.21], [-6.55, 1.9, 42.56], [-4.7, 0.42, 42.06], [-8.98, 4.85, 41.24], [-7.04, 3.2, 40.59], [-5.1, 4.86, 39.93], [-9.37, 0.42, 39.12], [-7.53, 1.89, 38.62], [-5.59, 0.6, 37.96], [-3.66, 1.9, 37.31], [-8.11, 3.39, 36.81], [-6.08, 4.85, 36.0], [-4.14, 3.2, 35.34], [-8.57, 1.99, 34.6], [-6.55, 0.4, 33.91], [-4.69, 1.87, 33.43], [-9.03, 3.58, 32.53], [-7.02, 4.85, 32.06], [-5.23, 3.31, 31.59], [-9.23, 1.83, 30.52], [-7.01, 0.34, 30.13], [-4.36, 1.19, 29.93]], "relaxed_positions_A": [[-8.4, 0.17, 6.95], [-8.4, 2.89, 6.66], [-6.3, 3.04, 8.55], [-6.3, 5.88, 8.79], [-8.41, 0.19, 11.07], [-8.41, 2.92, 10.99], [-6.31, 2.97, 13.02], [-6.31, 0.0, 13.02], [-8.41, 0.0, 15.13], [-8.41, 2.97, 15.13], [-6.31, 2.97, 17.23], [-6.31, 0.0, 17.23], [-8.41, 0.0, 19.33], [-8.41, 2.97, 19.33], [-6.31, 2.97, 21.43], [-6.31, 0.0, 21.43], [-8.43, 0.2, 23.38], [-8.37, 2.94, 23.43], [-6.32, 2.85, 25.88], [-6.25, 0.04, 25.93], [-8.28, 5.77, 27.93], [-8.46, 3.02, 27.87], [-4.2, 0.17, 6.95], [-4.2, 2.89, 6.66], [-2.1, 3.04, 8.55], [-2.1, 5.88, 8.79], [-4.2, 0.19, 11.07], [-4.2, 2.92, 10.99], [-2.1, 2.97, 13.02], [-2.1, 0.0, 13.02], [-4.2, 0.0, 15.13], [-4.2, 2.97, 15.13], [-2.1, 2.97, 17.23], [-2.1, 0.0, 17.23], [-4.2, 0.0, 19.33], [-4.2, 2.97, 19.33], [-2.1, 2.97, 21.43], [-2.1, 0.0, 21.43], [-4.16, 0.18, 23.37], [-4.23, 2.95, 23.52], [-2.02, 3.02, 25.73], [-2.1, 0.03, 25.71], [-4.1, 5.69, 27.67], [-4.21, 3.04, 27.64], [-12.61, 0.17, 6.95], [-12.61, 2.89, 6.66], [-10.51, 3.04, 8.55], [-10.51, 5.88, 8.79], [-12.61, 0.19, 11.07], [-0.0, 2.92, 10.99], [-10.51, 2.97, 13.02], [-10.51, 0.0, 13.02], [0.0, 0.0, 15.13], [0.0, 2.97, 15.13], [-10.51, 2.97, 17.23], [-10.51, 0.0, 17.23], [0.0, 0.0, 19.33], [0.0, 2.97, 19.33], [-10.51, 2.97, 21.43], [-10.51, 0.0, 21.43], [-12.48, 5.77, 23.51], [-0.02, 2.96, 23.46], [-10.34, 3.07, 25.77], [-10.57, 5.91, 25.65], [-12.6, 0.33, 27.51], [-12.39, 2.97, 27.53], [-11.72, 3.46, 54.77], [-9.97, 4.51, 53.66], [-1.54, 0.53, 53.94], [-12.35, 1.89, 53.09], [-10.38, 0.54, 52.44], [-1.95, 5.01, 51.79], [-0.21, 3.17, 51.07], [-10.88, 4.84, 50.44], [-2.54, 0.41, 49.6], [-0.69, 1.89, 49.1], [-11.37, 0.59, 48.44], [-3.13, 4.86, 47.79], [-1.28, 3.38, 47.29], [-11.86, 4.85, 46.48], [-9.92, 3.2, 45.82], [-1.67, 1.88, 45.16], [-12.25, 0.41, 44.35], [-10.41, 1.89, 43.85], [-2.17, 3.56, 43.2], [-0.23, 4.86, 42.54], [-10.99, 3.38, 42.05], [-2.66, 1.88, 41.23], [-0.71, 0.22, 40.57], [-11.39, 1.88, 39.92], [-3.05, 3.38, 39.1], [-1.21, 4.86, 38.6], [-11.88, 3.56, 37.95], [-9.95, 4.86, 37.3], [-1.79, 0.41, 36.8], [-12.37, 1.88, 35.98], [-10.43, 0.22, 35.33], [-2.11, 4.73, 34.75], [-0.06, 3.41, 33.86], [-10.89, 4.94, 33.28], [-2.66, 0.6, 32.93], [-0.78, 1.96, 32.09], [-11.5, 0.49, 31.44], [-3.03, 4.8, 31.15], [-1.82, 2.76, 30.15], [-0.4, 5.0, 29.82], [-5.42, 0.49, 54.77], [-3.67, 1.54, 53.66], [-7.85, 3.51, 53.94], [-6.04, 4.87, 53.09], [-4.07, 3.51, 52.44], [-8.26, 2.04, 51.79], [-6.51, 0.2, 51.07], [-4.58, 1.87, 50.44], [-8.85, 3.38, 49.6], [-7.0, 4.86, 49.1], [-5.06, 3.56, 48.44], [-9.43, 1.89, 47.79], [-7.59, 0.41, 47.29], [-5.55, 1.88, 46.48], [-3.61, 0.22, 45.82], [-7.98, 4.85, 45.16], [-5.95, 3.38, 44.35], [-4.1, 4.86, 43.85], [-8.47, 0.59, 43.2], [-6.54, 1.89, 42.54], [-4.69, 0.41, 42.05], [-8.96, 4.85, 41.23], [-7.02, 3.2, 40.57], [-5.08, 4.85, 39.92], [-9.36, 0.41, 39.1], [-7.51, 1.89, 38.6], [-5.58, 0.59, 37.95], [-3.64, 1.89, 37.3], [-8.1, 3.38, 36.8], [-6.07, 4.85, 35.98], [-4.12, 3.2, 35.33], [-8.56, 2.0, 34.58], [-6.54, 0.4, 33.9], [-4.69, 1.87, 33.4], [-9.03, 3.59, 32.51], [-7.02, 4.86, 32.04], [-5.22, 3.33, 31.58], [-9.23, 1.82, 30.51], [-7.02, 0.34, 30.11], [-4.34, 1.14, 29.93]], "largest_force_eV_per_A": 0.01}, "notes_on_the_results": {"warnings": ["The joined cell has rearranged, moving an atom of Ag in AgGaSe₂ by 1.5 Å, and another search could end elsewhere."]}, "run_times": ["structure search with the learned potential PET-MAD and D3 (146 atoms): 354 s on 16 vCPUs (AMD EPYC).", "r²SCAN+rVV10 potentials and edges of a bulk crystal in our DFT code, 2 runs (2 to 8 atoms): 3 to 7 s each on 16 vCPUs (AMD EPYC, Intel Xeon).", "HSE06 band edges of a bulk crystal in our DFT code, 2 runs (2 to 8 atoms): 5 to 15 s each on 16 vCPUs (AMD EPYC).", "r²SCAN+rVV10 relaxation of a slab in our DFT code, 5 runs (66 to 146 atoms): 98 to 1,732 s each on 16 vCPUs (AMD EPYC, Intel Xeon).", "r²SCAN+rVV10 single point of a slab in our DFT code, 5 runs (66 to 146 atoms): 49 to 414 s each on 16 vCPUs (AMD EPYC, Intel Xeon)."]}